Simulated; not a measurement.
{"series": "Wet etching by OH⁻ with N(CH₃)₄⁺, with 3 further water molecules: Si–SiH₃, with OH or F on the centre", "what_changes": "the number of F groups on the centre", "about": "These values are gathered from the members' own records, and the series may have further members that aren't given here. A pair of members is compared in the methods that have both. The methods disagree on it if two put it in opposite orders, each by more than any stated margin, and it's otherwise too close to tell if one is within that margin. Signs are counted likewise. A percentage is null where the mean size is within the margin. Agreement between methods doesn't show that they're right.", "quantities": [{"quantity": "the free-energy barrier at 25 °C, in kJ/mol, as the largest rise from the separate reactants, their complex or an intermediate", "methods_and_checks": ["Each cluster is a free molecule, whose name gives the bond that breaks after a dash, or as atoms 1 and 2 of its SMILES, and one step's rate isn't a film's etch rate. The functionals' values are def2-TZVPD single points by PySCF 2.15.1, in SMD water unless another continuum is named, on B3LYP-D4's structures, which a learned potential proposed, and with B3LYP-D4's vibrations. Any CCSD(T) is Psi4 1.11's DLPNO, with MP2's correction to the basis limit and ωB97M-V's solvation. The separate reactants are the cluster alone, and the etchant with its waters, each at 1 mol/L but for water, which is pure. Every method's barrier is along the path whose top is the lowest found by ωB97M-V, though it may start from a minimum beside that path, and every method's highest free energy is on that same path, which needn't be the lowest by the other methods. These calculations missed their check against measurements. ωB97M-V's barriers are 13 kJ/mol (17%) off on average for molecules in water, and order 49 of 53 clearly different pairs rightly, but its differences are about as far off as the measured ones are large. Against films' etch rates it's 27 kJ/mol (30%) off for Si, Ge and their compounds, and 44 (54%) too low for metals' oxides. It orders only 24 of 35 clear pairs of films rightly, and wrongly makes nitride faster than silica in dilute HF, and Ge slower than Si in H₂O₂.", "Water's own path also runs in such a bath, so a barrier above water's doesn't mean that this etchant slows the step.", "The etchant's parts start together, and the cost of bringing them together from a dilute bath is left out."], "members": [{"member": "Si(OH)₃–SiH₃", "note": "Associative. Its zero leaves out the coming together of C₄H₁₂N⁺ and OH⁻ from a dilute bath, whose free energy is +6 kJ/mol by ωB97M-V at 1 mol/L, from three waters round each.", "ωB97M-V": 49.9, "PBE0-D3(BJ)": 58.1, "r²SCAN-D4": 54.1, "LC-ωPBE-D3(BJ)": 53.0, "ωB97M-V in C-PCM": 54.0}, {"member": "SiF₃–SiH₃", "note": "Associative. Its zero leaves out the coming together of C₄H₁₂N⁺ and OH⁻ from a dilute bath, whose free energy is +6 kJ/mol by ωB97M-V at 1 mol/L, from three waters round each.", "ωB97M-V": 75.7, "PBE0-D3(BJ)": 75.5, "r²SCAN-D4": 72.2, "LC-ωPBE-D3(BJ)": 94.0, "ωB97M-V in C-PCM": 76.7}], "agreement": {"margin": 4.0, "all methods": {"on_each_member's_sign": {"agree": 2, "disagree": 0}, "on_each_pair's_order": {"agree": 1, "disagree": 0}}, "PBE0-D3(BJ) against ωB97M-V": {"on_each_member's_sign": {"agree": 2, "disagree": 0}, "on_each_pair's_order": {"agree": 1, "disagree": 0}, "mean_difference": 4.0, "mean_absolute_difference_as_percent_of_the_mean_size": 6.7, "mean_absolute_difference_in_changes_between_members_as_percent_of_their_mean_size": 32.6}, "r²SCAN-D4 against ωB97M-V": {"on_each_member's_sign": {"agree": 2, "disagree": 0}, "on_each_pair's_order": {"agree": 1, "disagree": 0}, "mean_difference": 0.35, "mean_absolute_difference_as_percent_of_the_mean_size": 6.1, "mean_absolute_difference_in_changes_between_members_as_percent_of_their_mean_size": 29.8}, "LC-ωPBE-D3(BJ) against ωB97M-V": {"on_each_member's_sign": {"agree": 2, "disagree": 0}, "on_each_pair's_order": {"agree": 1, "disagree": 0}, "mean_difference": 10.7, "mean_absolute_difference_as_percent_of_the_mean_size": 17.0, "mean_absolute_difference_in_changes_between_members_as_percent_of_their_mean_size": 58.9}, "ωB97M-V in C-PCM against ωB97M-V": {"on_each_member's_sign": {"agree": 2, "disagree": 0}, "on_each_pair's_order": {"agree": 1, "disagree": 0}, "mean_difference": 2.55, "mean_absolute_difference_as_percent_of_the_mean_size": 4.1, "mean_absolute_difference_in_changes_between_members_as_percent_of_their_mean_size": 12.0}}}, {"quantity": "the path's highest free energy above the separate reactants at 25 °C, in kJ/mol", "methods_and_checks": ["Each cluster is a free molecule, whose name gives the bond that breaks after a dash, or as atoms 1 and 2 of its SMILES, and one step's rate isn't a film's etch rate. The functionals' values are def2-TZVPD single points by PySCF 2.15.1, in SMD water unless another continuum is named, on B3LYP-D4's structures, which a learned potential proposed, and with B3LYP-D4's vibrations. Any CCSD(T) is Psi4 1.11's DLPNO, with MP2's correction to the basis limit and ωB97M-V's solvation. The separate reactants are the cluster alone, and the etchant with its waters, each at 1 mol/L but for water, which is pure. Every method's barrier is along the path whose top is the lowest found by ωB97M-V, though it may start from a minimum beside that path, and every method's highest free energy is on that same path, which needn't be the lowest by the other methods. These calculations missed their check against measurements. ωB97M-V's barriers are 13 kJ/mol (17%) off on average for molecules in water, and order 49 of 53 clearly different pairs rightly, but its differences are about as far off as the measured ones are large. Against films' etch rates it's 27 kJ/mol (30%) off for Si, Ge and their compounds, and 44 (54%) too low for metals' oxides. It orders only 24 of 35 clear pairs of films rightly, and wrongly makes nitride faster than silica in dilute HF, and Ge slower than Si in H₂O₂.", "Water's own path also runs in such a bath, so a barrier above water's doesn't mean that this etchant slows the step.", "The etchant's parts start together, and the cost of bringing them together from a dilute bath is left out."], "members": [{"member": "Si(OH)₃–SiH₃", "ωB97M-V": 28.1, "PBE0-D3(BJ)": 33.5, "r²SCAN-D4": 25.6, "LC-ωPBE-D3(BJ)": 36.4, "ωB97M-V in C-PCM": 17.8}, {"member": "SiF₃–SiH₃", "ωB97M-V": 33.0, "PBE0-D3(BJ)": 35.0, "r²SCAN-D4": 32.8, "LC-ωPBE-D3(BJ)": 35.9, "ωB97M-V in C-PCM": 34.4}], "agreement": {"margin": 4.0, "all methods": {"on_each_member's_sign": {"agree": 2, "disagree": 0}, "on_each_pair's_order": {"agree": 0, "disagree": 0, "too_close_to_tell": 1}}, "PBE0-D3(BJ) against ωB97M-V": {"on_each_member's_sign": {"agree": 2, "disagree": 0}, "on_each_pair's_order": {"agree": 0, "disagree": 0, "too_close_to_tell": 1}, "mean_difference": 3.7, "mean_absolute_difference_as_percent_of_the_mean_size": 12.1, "mean_absolute_difference_in_changes_between_members_as_percent_of_their_mean_size": 69.4}, "r²SCAN-D4 against ωB97M-V": {"on_each_member's_sign": {"agree": 2, "disagree": 0}, "on_each_pair's_order": {"agree": 1, "disagree": 0}, "mean_difference": -1.35, "mean_absolute_difference_as_percent_of_the_mean_size": 4.4, "mean_absolute_difference_in_changes_between_members_as_percent_of_their_mean_size": 46.9}, "LC-ωPBE-D3(BJ) against ωB97M-V": {"on_each_member's_sign": {"agree": 2, "disagree": 0}, "on_each_pair's_order": {"agree": 0, "disagree": 0, "too_close_to_tell": 1}, "mean_difference": 5.6, "mean_absolute_difference_as_percent_of_the_mean_size": 18.3, "mean_absolute_difference_in_changes_between_members_as_percent_of_their_mean_size": 110.2}, "ωB97M-V in C-PCM against ωB97M-V": {"on_each_member's_sign": {"agree": 2, "disagree": 0}, "on_each_pair's_order": {"agree": 1, "disagree": 0}, "mean_difference": -4.45, "mean_absolute_difference_as_percent_of_the_mean_size": 19.1, "mean_absolute_difference_in_changes_between_members_as_percent_of_their_mean_size": 238.8}}}]}